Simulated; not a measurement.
{"series": "Selective deposition: Hf(NO₃)₄ [tetrakis(nitrato)hafnium] on a layer of aniline on each surface", "what_changes": "the surface", "about": "These values are gathered from the members' own records, and the series may have further members that aren't given here. A pair of members is compared in the methods that have both. The methods disagree on it if two put it in opposite orders, each by more than any stated margin, and it's otherwise too close to tell if one is within that margin. Signs are counted likewise. A percentage is null where the mean size is within the margin. Agreement between methods doesn't show that they're right.", "quantities": [{"quantity": "the whole precursor's adsorption energy on the full layer, in eV", "methods_and_checks": ["Plane-wave PAW DFT on slabs in the DFT code. Learned potentials proposed the structures, r²SCAN+rVV10 converged them, and any other method is a single point on those. Energies have no zero-point terms. Each member has the fastest of its searched reactions, by transition-state theory at 250 °C and 10 Pa, so the sort can change along the series. A product can fall back until its by-product leaves, or until a further step uses it up, which is assumed to take a second. An H atom that splits off an arriving molecule on a metal is assumed not to return. The layer is one packing in a small periodic cell, on an ideal slab, and a missing molecule repeats in every cell. A real layer has a range of gaps, and boundaries and dirt, and can spread aside to make room. A co-reactant can also change it, as by hydrolysing a silane's remaining ligands. So these numbers don't say whether a real film grows. No barrier in a layer has been checked against a measurement. Forty cases on layers were searched again, from another seed and with twice the effort. In r²SCAN+rVV10, 76 bound states moved by 0.06 eV on average (5% of the binding), and three were lower by 0.2 to 0.9 eV. 126 reactions' tops moved by 0.15 eV (13% of their mean distance from the gas's level): 12 were lower by 0.2 to 1.3 eV, and 14 higher by 0.2 to 1.0. So the fastest rate at 250 °C moved over a hundredfold on 17 of 75 faces. Both searches share their potentials and their rules for sites, and can miss the same path. These are calculated steps on ideal slabs, and no forecast of whether or where a film grows, even where the methods agree. A rule that we built on such steps called 22 of 50 published cases of selective deposition rightly (44%), where always saying “no selectivity” gets 25."], "members": [{"member": "bare W(110)", "note": "It's held by a transfer of charge, with no bond, and so this depends on its coverage.", "r²SCAN+rVV10": -1.22, "rev-vdW-DF2": -1.12, "optB88-vdW": -1.43}]}, {"quantity": "the energy of the fastest reaction's top on the full layer, from the reactants, in eV"}, {"quantity": "the whole precursor's adsorption energy on the layer with one molecule missing, in eV", "methods_and_checks": ["Plane-wave PAW DFT on slabs in the DFT code. Learned potentials proposed the structures, r²SCAN+rVV10 converged them, and any other method is a single point on those. Energies have no zero-point terms. Each member has the fastest of its searched reactions, by transition-state theory at 250 °C and 10 Pa, so the sort can change along the series. A product can fall back until its by-product leaves, or until a further step uses it up, which is assumed to take a second. An H atom that splits off an arriving molecule on a metal is assumed not to return. The layer is one packing in a small periodic cell, on an ideal slab, and a missing molecule repeats in every cell. A real layer has a range of gaps, and boundaries and dirt, and can spread aside to make room. A co-reactant can also change it, as by hydrolysing a silane's remaining ligands. So these numbers don't say whether a real film grows. No barrier in a layer has been checked against a measurement. Forty cases on layers were searched again, from another seed and with twice the effort. In r²SCAN+rVV10, 76 bound states moved by 0.06 eV on average (5% of the binding), and three were lower by 0.2 to 0.9 eV. 126 reactions' tops moved by 0.15 eV (13% of their mean distance from the gas's level): 12 were lower by 0.2 to 1.3 eV, and 14 higher by 0.2 to 1.0. So the fastest rate at 250 °C moved over a hundredfold on 17 of 75 faces. Both searches share their potentials and their rules for sites, and can miss the same path. These are calculated steps on ideal slabs, and no forecast of whether or where a film grows, even where the methods agree. A rule that we built on such steps called 22 of 50 published cases of selective deposition rightly (44%), where always saying “no selectivity” gets 25."], "members": [{"member": "bare W(110)", "note": "No sound bound state of the whole precursor was found, but a pose reacted as DFT relaxed it."}]}, {"quantity": "the energy of the fastest reaction's top on the layer with one molecule missing, from the reactants, in eV"}]}